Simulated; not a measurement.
{"formula": "Ca2Au3Al", "space_group": "Cm", "property": "orbital make-up of the electronic states", "method": {"name": "r²SCAN, with Löwdin's projections of the states", "program": "our DFT code", "known_error": "In our tests on 61 crystals, our DFT code and VASP agreed within 0.05 eV on a centre and 1 point on a share nine times in ten, but another choice of orbitals often changes a share by 10 to 60% of itself, and typically moves a centre by 0.1 eV, or by 0.3 for an early metal's d and 0.7 for a metal's p."}, "notes": ["Our DFT code projects the states on free atoms' orbitals, made orthogonal by Löwdin's method, and our own script averages over energy, so counts and shares are approximate.", "A shell's centre is the mean energy of the middle 80% of its filled states, over all its element's atoms, and its marks are the means around their 10% and 90% points. Its count includes its share of the bonds, so a formally empty shell has one too.", "Energies are from the Fermi level, and states are counted down to −12 eV, or −17 for Al 3p. A shell may have gaps between its marks, so its centre is a mean and needn't be a level. Weight in a distant band can pull a mark far out, and the centre too.", "Densities of states are of both spins, and are converged to about 5%, except beside narrow peaks and in dips. Those at the Fermi level are averaged over about 0.1 eV, so beside a steep edge they take in its tail.", "The rest of the states lies in shells that aren't named, such as most elements' outer s, or in no orbital, as between the atoms. Most metals' empty p shells aren't projected on, so their neighbours' counts and shares take in part of that weight.", "The empty d shell of Ca is projected on for the shares, and not for the counts.", "The d shell of Ca is wide enough to take in part of the neighbours' states, so its weight at the Fermi level can be too high.", "These states are calculated without spin–orbit coupling, which would split Au 5d."], "values": {"filled_shells": {"Au 5d": {"electrons_per_atom": 9.8, "centre_eV": -4.84, "lower_mark_eV": -5.8, "upper_mark_eV": -3.5}, "Al 3p": {"electrons_per_atom": 2.8, "centre_eV": -2.81, "lower_mark_eV": -6.0, "upper_mark_eV": -0.2}}, "states_at_the_fermi_level_per_eV_per_atom": 0.5, "mean_states_per_eV_per_atom_in_ranges_from_the_fermi_level": {"−1.5 to 0 eV": 0.33, "−0.3 to 0 eV": 0.52, "0 to 0.3 eV": 0.49, "0 to 1.5 eV": 0.44}, "shares_at_the_fermi_level_percent": {"Al 3p": 33, "Ca 3d": 25, "Au 5d": 8, "the rest": 34}, "states_at_the_fermi_level_per_eV_per_atom_of_its_element": {"Ca 3d": 0.38, "Au 5d": 0.076, "Al 3p": 0.98}}, "structure": {"cell": {"a": 10.725, "b": 4.479, "c": 7.272, "beta": 131.18}, "sites": [["Ca", "2a", 0, 0, 0], ["Ca", "2a", 0.1061, 0, 0.6177], ["Au", "2a", 0.3759, 0, 0.5829], ["Au", "2a", 0.4253, 0, 0.2123], ["Au", "2a", 0.7125, 0, 0.0275], ["Al", "2a", 0.7271, 0, 0.4033]], "relaxed_in": "r²SCAN", "starting_structure": "a guess, made by putting other elements into another crystal's structure, and relaxing or resizing it with learned potentials"}, "ground_state": {"method": "r²SCAN", "program": "our DFT code", "energy_above_hull_meV_per_atom": 18, "magnetic_order": "none"}, "notes_on_the_results": {"notes": ["Within 1.5 eV of the Fermi level the density of states, per eV and atom and averaged over about 0.1 eV, is highest (0.54) at −0.15 eV. Within 1.5 eV of the Fermi level it is lowest (0.17) at −1.30 eV."]}, "run_times": {"this_property": ["Our DFT code, r²SCAN single point with density of states, 2 runs (6 atoms, 9×9×9 k-mesh, 17×17×17 k-mesh for the density of states): 72 to 86 s each on 16 vCPUs (AMD EPYC).", "Of these, the runs added for the analysis of the shells (methods run: r²SCAN) used 19 vCPU-minutes.", "Of these, the runs added for the analysis of the Fermi level (methods run: r²SCAN) used 23 vCPU-minutes.", "A calculation may also rest on runs that weren't added for it."]}}